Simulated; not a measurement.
{"formula": "Zr2O(AsO4)2", "space_group": "Cmce", "property": "lattice thermal conductivity", "of": {"temperature_K": 300}, "method": {"name": "the phonons' Boltzmann equation with three-phonon, four-phonon and isotope scattering, and wave-like tunnelling between branches, on forces from r²SCAN", "program": "The DFT code, phono3py 4.13 and FourPhonon 1.3, with our own scripts for the force constants", "known_error": "In our test of r²SCAN near 300 K on 44 crystals that are bonded in three dimensions, it lay typically 13% above single crystals' measured values and 50% above polycrystals', and one in ten was off by a factor of 2."}, "notes": ["The crystal is taken as perfectly ordered, and any mixing of its elements on one kind of site, as in a solid solution, would usually lower the conductivity, and greatly if their masses differ widely.", "The conductivity is a mean over directions, for the perfect lattice as it is at 0 K, whether or not that survives to this temperature.", "The force constants were fitted to the forces in 54 randomly displaced supercells, with Born charges found by perturbation theory with r²SCAN.", "The strongest bonds set the cubic forces' share, which says little of a loosely held atom.", "The carriers' medians are weighted by the heat that each mode carries, and that of the free path needn't be the product of the other two. These medians follow whichever modes still carry the heat, so more scattering can raise them.", "Branches are counted from the lowest at each wavevector.", "The phonons' mesh has 210 wavevectors, and a listed mode's share of the heat is that of all its equivalent wavevectors together. The modes nearest Γ also stand for the longer waves that the mesh misses, so their shares, and those of the lowest frequencies, depend on the mesh. The four-phonon rates are sampled at random, so the lifetime and share of a mode that is scattered mostly that way can be far off.", "Tunnelling between branches is in the conductivity, and is left out of the shares of the heat and of the medians.", "An element's sites are numbered in the order in which the structure lists them.", "Wavevectors q are in the reciprocal axes of the conventional cell.", "The remaining notes are on the crystal's structure and ground state.", "The gap in r²SCAN is typically 20 to 30% too narrow, by our tests."], "values": {"conductivity_W_per_m_K": 3.4, "conductivity_by_axis_W_per_m_K": {"a": 3.8, "b": 3.4, "c": 3.0}, "isotopically_pure_conductivity_W_per_m_K": 3.4, "conductivity_in_100_nm_grains_W_per_m_K": 2.8, "conductivity_by_axis_within_one_100_nm_grain_W_per_m_K": {"a": 2.8, "b": 2.9, "c": 2.6}, "frequency_below_which_heat_is_carried_in_100_nm_grains_cm-1": {"50%": 85, "90%": 285}, "percent_of_heat_by_the_lowest_three_branches_in_100_nm_grains": 39, "lattice_thermal_diffusivity_mm2_per_s": 1.6, "isochoric_heat_capacity_MJ_per_m3_K": 2.1, "heat_carriers": {"median_free_path_nm": 11, "median_speed_km_per_s": 2.9, "median_lifetime_ps": 2.9, "percent_of_heat_capacity_that_carries_half_the_heat": 1.3}, "frequency_below_which_heat_is_carried_cm-1": {"50%": 73, "90%": 247}, "percent_of_heat_by_frequency_cm-1": {"0 to 50": 29, "50 to 100": 37, "100 to 150": 12, "150 to 200": 8, "200 to 250": 5, "250 to 300": 3, "300 to 350": 1, "350 to 400": 1, "over 400": 5}, "percent_of_heat_by_branch": {"1": 24, "2": 21, "3": 4, "4": 3, "5": 7, "6": 4, "7 to 78": 36}, "modes_that_carry_the_most_heat": [{"branch": 1, "at": "q = (1/7, 0, 0)", "equivalent_wavevectors": 2, "frequency_cm-1": 21, "speed_km_per_s": 2.9, "lifetime_ps": 120, "percent_of_heat": 6.2}, {"branch": 2, "at": "q = (1/7, 0, 0)", "equivalent_wavevectors": 2, "frequency_cm-1": 23, "speed_km_per_s": 3.3, "lifetime_ps": 54, "percent_of_heat": 3.6}, {"branch": 1, "at": "q = (1/7, 1/5, 0)", "equivalent_wavevectors": 4, "frequency_cm-1": 33, "speed_km_per_s": 3.2, "lifetime_ps": 24, "percent_of_heat": 2.9}, {"branch": 2, "at": "q = (1/7, 2/5, 0)", "equivalent_wavevectors": 4, "frequency_cm-1": 60, "speed_km_per_s": 5.1, "lifetime_ps": 9.9, "percent_of_heat": 2.5}, {"branch": 7, "at": "q = (0, 0, 1/3)", "equivalent_wavevectors": 2, "frequency_cm-1": 69, "speed_km_per_s": 7.0, "lifetime_ps": 5.5, "percent_of_heat": 2.4}, {"branch": 1, "at": "q = (0, 1/5, 0)", "equivalent_wavevectors": 2, "frequency_cm-1": 20, "speed_km_per_s": 2.5, "lifetime_ps": 53, "percent_of_heat": 2.3}, {"branch": 2, "at": "q = (0, 1/5, 1/3)", "equivalent_wavevectors": 4, "frequency_cm-1": 43, "speed_km_per_s": 3.4, "lifetime_ps": 14, "percent_of_heat": 2.2}, {"branch": 5, "at": "q = (0, 1/5, 0)", "equivalent_wavevectors": 2, "frequency_cm-1": 58, "speed_km_per_s": 7.4, "lifetime_ps": 5.5, "percent_of_heat": 2.0}], "heat_capacity_weighted_anharmonic_linewidth_percent_of_frequency": 2.9, "cubic_forces_at_classical_thermal_displacements_percent_of_harmonic": 14, "four_phonon_percent_of_heat_carrying_phonons_scattering": 23, "tunnelling_percent_of_conductivity": 20}, "structure": {"cell": {"a": 6.774, "b": 8.989, "c": 12.305}, "sites": [["Zr", "8f", 0, 0.2017, 0.0574], ["As", "8f", 0, 0.1012, 0.3503], ["O", "4a", 0, 0, 0], ["O", "8f", 0, 0.0777, 0.6198], ["O", "8f", 0, 0.1259, 0.2173], ["O", "16g", 0.1808, 0.1968, 0.4174]], "relaxed_in": "r²SCAN", "starting_structure": "a guess, made by putting other elements into another crystal's structure, and relaxing or resizing it with learned potentials"}, "ground_state": {"method": "r²SCAN", "program": "dft", "energy_above_hull_meV_per_atom": 8, "magnetic_order": "none"}, "notes_on_the_results": {"notes": ["The conductivity would be 33% higher without four-phonon scattering, and 2% lower in the relaxation-time approximation.", "Our own correction for the longest sound waves, which phono3py's mesh samples poorly, gives 11% of the conductivity.", "The grains' walls are taken to scatter every phonon. The conductivity in grains includes 0.68 W/(m K) of tunnelling, which was calculated again with the walls' scattering added to the modes' widths. The values by axis within one grain include tunnelling.", "Tunnelling isn't calculated again for the mean values without four-phonon scattering and with one isotope of each element, but is held at 0.68 W/(m K).", "By the fitted force constants, the lowest optical mode at Γ is 37 cm⁻¹, with 77% of its kinetic energy on O (41% on O2 and 30% on O4) and 17% on As; and the lowest mode of the waves that double the cell, at q = (0, 0, 1/2), is 35 cm⁻¹, moving the atoms mostly along a, with 58% of its kinetic energy on O (35% on O2 and 21% on O4), 28% on As and 14% on Zr. Under 40 cm⁻¹ the fit can be off by tens of cm⁻¹, and can hide a weak instability. A mode can be low because its atoms are heavy, so these shares needn't show which atom is held most loosely.", "A separate calculation of its harmonic spectrum, by frozen waves, found no imaginary mode at its own wavevectors.", "The remaining notes are on the crystal's structure and ground state.", "The crystal lies 8 meV per atom above another structure of this formula, one built by analogy with a form of Zr₂P₂O₉, in space group C2/m."]}, "run_times": {"this_property": ["Drawing of randomly displaced supercells: 2 s on 4 vCPUs (Intel Xeon).", "r²SCAN single point, 56 runs: from 7 s (78 atoms, 3 k-points) to 32 s (130 atoms, 6 k-points) on 16 vCPUs, summing to 14 min.", "r²SCAN single point, 2 runs (78 atoms, 2 k-points): 21 s each on 4 vCPUs (AMD EPYC).", "r²SCAN DFPT permittivity and Born charges with their ground state (26 atoms, 32 k-points, further k-points of its own for the field's response): 24 s on 16 vCPUs (AMD EPYC).", "phono3py and FourPhonon, phonon Boltzmann transport with three-phonon scattering and randomly sampled four-phonon processes, after a fit of force constants to given forces (26 atoms, 210 three-phonon q-points): 4.1 min on 16 vCPUs (AMD EPYC).", "Together these used 4.9 vCPU-hours."]}}